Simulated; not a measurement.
{"formula": "Ba2LaNbO6", "space_group": "R-3", "property": "orbital make-up of the electronic states", "method": {"name": "r²SCAN, with Löwdin's projections of the states", "program": "our DFT code", "known_error": "In our tests on 61 crystals, our DFT code and VASP agreed within 0.05 eV on a centre and 1 point on a share nine times in ten, but another choice of orbitals often changes a share by 10 to 60% of itself, and typically moves a centre by 0.1 eV, or by 0.3 for an early metal's d and 0.7 for a metal's p."}, "notes": ["Our DFT code projects the states on free atoms' orbitals, made orthogonal by Löwdin's method, and our own script averages over energy, so counts and shares are approximate.", "A shell's centre is the mean energy of the middle 80% of its filled states, over all its element's atoms, and its marks are the means around their 10% and 90% points. Its count includes its share of the bonds, so a formally empty shell has one too.", "What a shell has below the lowest energy that is counted, as in the 2s bands of N, O and F, is left out, so its count can be short.", "Energies are from the valence-band top, and states are counted down to −12 eV, or −17 for Ba 5p. A shell may have gaps between its marks, so its centre is a mean and needn't be a level. Weight in a distant band can pull a mark far out, and the centre too.", "The shares of the highest filled and the lowest empty state are means over any states that are degenerate with them. Those within 0.3 eV can differ, since a flatter band nearby can outweigh that state.", "The rest of the states lies in shells that aren't named, such as most elements' outer s, or in no orbital, as between the atoms. Most metals' empty p shells aren't projected on, so their neighbours' counts and shares take in part of that weight.", "The empty d shell of Ba is projected on for the shares, and not for the counts.", "The d shells of Ba and La are wide enough to take in part of the neighbours' states, so their weight in the filled states can be too high.", "The f shell of La is empty in the free atom, so its count is mixed in from other states, and its weight in the filled states depends much on the projection.", "These states are calculated without spin–orbit coupling, which would split Ba 5p.", "The remaining notes are on the crystal's structure and ground state.", "In a wide-gap oxide of Ti, V, Nb, Ta, Mo or W, the gap in r²SCAN is typically 0 to 15% below the measured edge of absorption, by our tests."], "structure": {"cell": {"a": 6.159, "c": 14.791}, "sites": [["Ba", "6c", 0, 0, 0.2526], ["La", "3a", 0, 0, 0], ["Nb", "3b", 0, 0, 0.5], ["O", "18f", 0.034, 0.456, 0.2446]], "relaxed_in": "r²SCAN", "starting_structure": "a guess, made by putting other elements into another crystal's structure, and relaxing or resizing it with learned potentials"}, "values": {"filled_shells": {"Ba 5p": {"electrons_per_atom": 5.9, "centre_eV": -10.71, "lower_mark_eV": -10.9, "upper_mark_eV": -10.1}, "La 5d": {"electrons_per_atom": 1.3, "centre_eV": -2.13, "lower_mark_eV": -5.6, "upper_mark_eV": -0.8}, "La 4f": {"electrons_per_atom": 0.3, "centre_eV": -1.08, "lower_mark_eV": -2.9, "upper_mark_eV": -0.3}, "Nb 4d": {"electrons_per_atom": 2.5, "centre_eV": -2.97, "lower_mark_eV": -3.5, "upper_mark_eV": -2.5}, "O 2p": {"electrons_per_atom": 5.0, "centre_eV": -1.44, "lower_mark_eV": -3.1, "upper_mark_eV": -0.3}}, "shares_within_0.3_eV_of_the_valence_band_top_percent": {"O 2p": 92, "Ba 5d": 2, "La 4f": 1, "the rest": 4}, "shares_within_0.3_eV_of_the_conduction_band_bottom_percent": {"Nb 4d": 59, "La 5d": 20, "O 2p": 8, "Ba 5d": 8, "La 4f": 1, "the rest": 3}, "shares_of_the_highest_filled_state_percent": {"O 2p": 95, "Ba 5d": 1, "the rest": 4}, "shares_of_the_lowest_empty_state_percent": {"Nb 4d": 63, "La 5d": 22, "Ba 5d": 8, "O 2p": 3, "the rest": 3}}, "ground_state": {"method": "r²SCAN", "program": "our DFT code", "energy_above_hull_meV_per_atom": 0, "magnetic_order": "none"}, "notes_on_the_results": {"notes": ["The highest energy at which Ba 5p holds most of the states is −10.53 eV, and the next band begins 6.75 eV above that."]}, "run_times": {"this_property": ["Our DFT code, r²SCAN single point with density of states, 2 runs (10 atoms, 5×5×5 k-mesh, 11×11×11 k-mesh for the density of states): 13 to 15 s each on 16 vCPUs (AMD EPYC).", "Of these, the runs added for the analysis of the shells (methods run: r²SCAN) used 3.5 vCPU-minutes.", "Of these, the runs added for the analysis of the band edges (methods run: r²SCAN) used 4.0 vCPU-minutes.", "A calculation may also rest on runs that weren't added for it."]}}